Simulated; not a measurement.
{"formula": "Ti6Mn5Pt", "space_group": "Immm", "property": "surface energy and work function", "of": {"face": "(0 1 1)", "termination": "half a plane of Pt, with Ti at 0.46 Å beneath it as cut"}, "method": {"name": "r²SCAN on a slab", "program": "dft"}, "notes": ["The cut leaves half of one plane on each side, and a face that ends in a whole plane can have very different values.", "The cut breaks 26.5 Ti–Mn (2.58 to 2.65 Å), 16.5 Ti–Ti (2.94 to 3.15 Å), 13.2 Ti–Pt (2.67 Å), 9.9 Mn–Pt (3.02 Å) and 6.6 Mn–Mn (3.02 Å) bonds per nm², for the two new faces together.", "The slab is bare and stoichiometric. A learned potential (PET-OMat) chose its cut and starting positions, from which r²SCAN relaxed it.", "The values leave out spin–orbit coupling.", "The remaining notes are on the crystal's structure and ground state.", "r²SCAN can give a metal moments that are too large, or that the real one lacks, and can choose the wrong order."], "caution": "Some of these results are doubtful; see the notes after them.", "structure": {"cell": {"a": 4.298, "b": 6.046, "c": 12.695}, "sites": [["Ti", "4g", 0, 0.2391, 0], ["Ti", "8l", 0, 0.2561, 0.3289], ["Mn", "2b", 0, 0.5, 0.5], ["Mn", "4i", 0, 0, 0.1663], ["Mn", "4j", 0.5, 0, 0.3326], ["Pt", "2c", 0.5, 0.5, 0]], "relaxed_in": "r²SCAN", "starting_structure": "a guess, made by putting other elements into another crystal's structure, and relaxing or resizing it with learned potentials", "slab": {"atoms": 48, "thickness_A": 10.9, "surface_cell": {"a": 7.35, "b": 8.6, "gamma": 107.0}}}, "values": {"surface_energy_J_per_m2": null, "work_function_eV": null}, "ground_state": {"method": "r²SCAN", "program": "dft", "energy_above_hull_meV_per_atom": 0, "magnetic_order": "ferrimagnetic", "kind_of_order_is_decided_in_this_method": false}, "notes_on_the_results": {"notes": ["The slab, or the cell that it's set against, may not have kept the crystal's state of spins and orbitals. So its figures are unreliable, and none is given as a value.", "The remaining notes are on the crystal's structure and ground state.", "The magnetic order is undecided, since the lowest states are too close to rank with confidence."], "on_the_method": {"known_error": "None applies, since it gives no value."}}, "run_times": {"this_property": ["The learned potential PET-OMat, first guess at the structure, which DFT may not use (12 atoms): 9 s on 4 vCPUs (AMD EPYC).", "The learned potential PET-OMat, screening and relaxations of candidate slabs, 3 runs (at most 96 atoms): from 21 s (1 face) to 2.9 min (14 faces) on 16 vCPUs, summing to 3.9 min.", "r²SCAN relaxation in a fixed cell, 4 runs (spin-polarised, cell with vacuum): from 3.1 min (24 atoms, 54 k-points, 7 steps) to 11 min (48 atoms, 25 k-points, 8 steps) on 16 vCPUs (Intel Xeon), summing to 23 min.", "r²SCAN single point, 8 runs (spin-polarised): from 1.9 min (24 atoms, 104 k-points, cell with vacuum) to 8.0 min (48 atoms, 56 k-points, cell with vacuum) on 16 vCPUs, summing to 33 min.", "Together these used 16 vCPU-hours.", "These runs were for 4 cuts of its faces together."]}}